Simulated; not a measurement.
{"material": "Pbcn V₂C(111) on P2/c LuTaO₄(11-1)", "family": "metals on semiconductors and insulators", "design": {"substrate": "LuTaO4", "film": "V2C", "fit": 1}, "method": "One abrupt interface between two stoichiometric slabs in vacuum, at 0 K, with the film strained to the substrate. Indices are on the axes of each space group's standard setting. Each crystal was relaxed beforehand in r²SCAN+rVV10 in VASP. The learned potential PET-MAD ranked its faces and endings, and with D3 chose the arrangement, and but for magnetic metals and some other magnets set the film's thinning and inner displacements and each slab's far face, which DFT holds as they are. r²SCAN+rVV10 in our DFT code (PAW, 480 eV, dipole correction) relaxed up to 6 Å on each side of the interface, and the same atoms of each slab alone, for up to three pairs of endings. The values are those of the pair with the highest work of separation less the cost of its two cuts, which is the potential's less what the bare slabs gain in DFT. Band edges are those of the unstrained bulk crystals in HSE06, plus any spin–orbit shift from r²SCAN in VASP, lined up by the atoms' potentials in each slab's middle, and followed to the interface along any field there.", "check_against_measurements": {"summary": "The barriers were compared with published measurements on 249 pairs, whatever face was measured and with a pair's two barriers related by its measured gap, and were 0.45 eV off for electrons and 0.53 for holes (root mean square), with the largest misses on wide gaps. Their differences between two substrates under one metal beat predicting none, though for electrons only narrowly without the gaps of over 5 eV, but those between two metals on one substrate didn't: they were 0.44 eV off against 0.38, though 70% of those measured at 0.2 eV or more had the right sign. The works were compared with those of 62 pairs, mostly from liquid drops on ceramics or glass and then raised by 28% (the median by which the solid metals' calculated surface energies exceed their liquids' measured surface tensions), and were 0.76 J/m² too high on average, most of all on nitrides, SiC and diamond, and their differences were worse than predicting none (1.04 against 0.54 J/m²). The dipole is unchecked. Where two metals' barriers were calculated to differ by 0.65 eV or more, the measured difference was typically a third of that, so a ranking of metals is the calculation's, and may not hold in real contacts. The 25 electron barriers that were calculated at 0.6 eV or less, with 1.5 eV or more for holes, were 0.5 eV too low on average. About a fifth of the library was added after this comparison: most of its magnets, ordered alloys and semimetals, every crystal of over 24 atoms, and those with Pr, Nd or a noble gas. Eleven electron barriers with those metals, seven of them Cr's, were then 0.77 eV off, or 0.43 without Cr on BN, which was 2.2 eV too low. Three more were stopped unfinished.", "properties": {"electron barrier": {"bar": "missed, with an error in a change of substrate of 0.63 eV, against a bar of 0.40 and 1.31 for predicting no change", "least_change_taken_as_resolved": "0.65 eV"}, "hole barrier": {"bar": "missed, with an error in a change of substrate of 0.80 eV, against a bar of 0.40 and 1.71 for predicting no change", "least_change_taken_as_resolved": "0.8 eV"}}, "failed": {"a barrier's change between two metals on one substrate": "an error of 0.44 eV, against a bar of 0.40 and 0.38 for predicting no change", "work of separation": "an error in a change of 1.04 J/m², against a bar of 0.45 and 0.54 for predicting no change"}}, "known_limit": "Against measurements of liquid metals on crystals with a gap, this method's works of separation did worse than predicting no change. They are those of ideal, clean faces, and can be many times the measured ones, above all on diamond, SiC and nitrides. Where our DFT code holds a lanthanide's 4f shell in the core, it uses pslibrary's PAW files with an added f projector. That projector was set by agreement with VASP, so a repeat in VASP isn't wholly independent.", "warnings": ["The 4f electrons of Lu are held in the core, as for a trivalent atom, by pslibrary's PAW files with an added f projector that was set by agreement with VASP.", "Nothing tests how far the two crystals would react in time, or whether this interface could be grown. Other faces, endings or oxygen contents can give very different values."], "substrate": {"formula": "LuTaO4", "space_group": "P2/c", "lattice_lengths_A": [5.021, 5.373, 5.188], "face": "(11-1)", "cells_in_the_ending": 1, "outer_planes_before_relaxing": "O₃, Lu₂TaO at 0.9 Å, TaO at 1.2 Å, O₃ at 2.0 Å", "on_the_relaxed_bare_face": "each element's outermost atom lies at a depth of 0.0 Å for O, 1.1 Å for Ta and 1.1 Å for Lu", "hse06_gap_eV": 5.71, "r2scan_rvv10_gap_without_spin_orbit_coupling_eV": 4.63, "spin_orbit_coupling_included": true, "bare_ionisation_energy_eV": 8.37, "bare_electron_affinity_eV": 2.66}, "film": {"formula": "V2C", "space_group": "Pbcn", "lattice_lengths_A": [4.504, 5.737, 4.997], "face": "(111)", "cells_in_the_ending": 1, "outer_planes_before_relaxing": "V₂, V₂ at 0.9 Å, VC₂ at 1.3 Å, VC₂ at 1.9 Å", "on_the_relaxed_bare_face": "each element's outermost atom lies at a depth of 0.0 Å for V and 0.8 Å for C", "note": "The lattice lengths are the unstrained crystal's, and the bare levels the strained film's.", "bare_work_function_eV": 3.8}, "fit": "1 cell of V₂C(111) on 1 of LuTaO₄(11-1), with [10-1] along [101], in 45.0 Å² and 120 atoms; the film is strained by +2.6% and −1.8% in the plane and +0.1% along its normal", "values": {"electron_barrier_eV": 1.22, "hole_barrier_eV": 4.49, "work_of_separation_J_per_m2": 2.3, "shortest_distance_across_A": 1.94, "interface_dipole_eV": -0.08}, "standard_errors": {"work_of_separation_J_per_m2": 0.08, "electron_barrier_eV": 0.15, "hole_barrier_eV": 0.15, "interface_dipole_eV": 0.25, "shortest_distance_across_A": 0.02}, "definitions": {"electron_barrier_eV": "The substrate's conduction edge less the Fermi level.", "hole_barrier_eV": "The Fermi level less the substrate's valence edge.", "work_of_separation_J_per_m2": "The energy to part the interface into two relaxed slabs, with the film still strained.", "shortest_distance_across_A": "The shortest distance between an atom of the substrate and one of the film.", "interface_dipole_eV": "How far joining raises the film's levels against the substrate's, from where a common vacuum level puts them.", "standard_errors": "Rough allowances for tied endings, a field in a slab, charge in r²SCAN's bands or a semimetal's gap on the k-mesh. They aren't statistical, and leave out the method's own error."}, "search": ["the learned potential PET-MAD, with D3's dispersion, relaxed 48 placings of 3 pairs of endings, and has a work of separation of 2.56 J/m² for this one", "LuTaO₄ ends, before relaxing and in one cell of its face, in O₃, Lu₂TaO at 0.9 Å, TaO at 1.2 Å, O₃ at 2.0 Å", "V₂C ends, before relaxing and in one cell of its face, in V₂, V₂ at 0.9 Å, VC₂ at 1.3 Å, VC₂ at 1.9 Å"], "other_endings": ["in the same DFT with V₂C ending in V, V₂ at 0.6 Å, VC₂ at 1.0 Å, VC₂ at 1.6 Å (the cut goes through a plane of V₂, and leaves it partly filled, with V), which ranks 0.03 J/m² behind: electron barrier 1.51 eV, hole barrier 4.20 eV, dipole −0.59 eV and work of separation 2.14 J/m², with a bare work function of 3.58 eV for V₂C and V–O nearest across (its joined cell's furthest atom, of O, moved 0.56 Å)", "in the same DFT with V₂C ending in V₂, VC₂ at 0.5 Å, VC₂ at 1.1 Å, V₂ at 1.5 Å, which ranks 0.08 J/m² behind: electron barrier 1.58 eV, hole barrier 4.13 eV, dipole −0.10 eV and work of separation 2.22 J/m², with a bare work function of 4.14 eV for V₂C and V–O nearest across (its joined cell's furthest atom, of O, moved 0.71 Å)", "another pair of endings ties with the first, in this ranking or in the potential's alone, so its values could have come first"], "bonding": "shortest distance across 1.94 Å (V–O, the film's atom first); contacts within 1.17 times their covalent radii and 0.7 Å of both atoms' shortest: V–O 15.6 per nm² at 1.94–2.26 Å, V–Ta 2.2 per nm² at 2.64 Å, C–Lu 2.2 per nm² at 3.01 Å, V–Lu 2.2 per nm² at 3.57 Å", "structure": {"cell_A": [[6.843, 0.0, 0.0], [3.296, 6.574, 0.0], [0.0, 0.0, 43.2]], "symbols": "O O O O Ta Lu Lu Ta O O O O O O O O Ta Lu Lu Ta O O O O O O O O Ta Lu Lu Ta O O O O O O O O Ta Lu Lu Ta O O O O O O O O Ta Lu Lu Ta O O O O O O O O Ta Lu Lu Ta O O O O V V C C V V C C V V V V V V C C V V C C V V V V V V C C V V C C V V V V V V C C V V C C V V V V", "substrate_atoms": 72, "positions_from_the_learned_potential_A": [[7.76, 4.82, 6.96], [4.66, 5.22, 7.34], [6.68, 1.03, 7.25], [2.68, 1.46, 7.66], [6.41, 4.19, 8.08], [4.73, 0.65, 8.11], [2.92, 3.73, 8.17], [1.23, 0.35, 8.19], [4.98, 2.84, 8.11], [7.73, 3.22, 9.03], [6.37, 5.77, 9.13], [9.62, 5.78, 9.15], [1.15, 0.76, 10.16], [4.71, 0.95, 10.31], [3.2, 3.27, 10.35], [5.94, 3.73, 10.97], [9.62, 6.28, 11.05], [7.99, 2.81, 11.17], [6.19, 5.98, 11.32], [4.57, 2.56, 11.41], [8.24, 5.09, 11.49], [4.16, 5.5, 12.05], [6.22, 1.35, 12.19], [2.9, 1.42, 12.28], [4.44, 3.03, 13.32], [7.97, 3.1, 13.41], [6.45, 5.5, 13.53], [9.25, 5.91, 14.11], [2.78, 1.9, 14.19], [4.43, 5.04, 14.29], [6.21, 1.59, 14.41], [7.85, 4.73, 14.51], [1.38, 0.72, 14.58], [4.18, 1.13, 15.17], [2.67, 3.54, 15.28], [6.19, 3.6, 15.37], [7.74, 5.21, 16.42], [4.42, 5.28, 16.51], [6.45, 1.11, 16.62], [2.41, 1.52, 17.21], [6.08, 4.08, 17.29], [4.43, 0.65, 17.38], [2.66, 3.77, 17.5], [1.01, 0.34, 17.6], [4.68, 2.9, 17.68], [7.48, 3.31, 18.26], [5.97, 5.72, 18.38], [9.49, 5.78, 18.47], [0.91, 0.8, 19.52], [4.4, 0.86, 19.68], [2.93, 3.3, 19.75], [5.71, 3.73, 20.35], [9.39, 6.27, 20.38], [7.74, 2.82, 20.5], [5.98, 6.01, 20.58], [4.33, 2.54, 20.7], [8.02, 5.07, 20.85], [3.95, 5.5, 21.37], [6.03, 1.35, 21.49], [2.51, 1.46, 21.63], [4.18, 2.93, 22.6], [7.71, 3.01, 22.9], [6.26, 5.79, 22.84], [9.02, 6.04, 23.45], [2.56, 1.95, 23.52], [4.24, 5.15, 23.5], [6.03, 1.61, 23.78], [7.61, 4.83, 23.73], [1.24, 0.76, 24.38], [3.96, 1.32, 24.76], [2.66, 3.72, 24.5], [5.65, 3.7, 24.44], [3.72, 2.74, 36.19], [1.56, 0.78, 36.02], [5.09, 4.29, 36.14], [3.56, 0.76, 36.24], [5.48, 0.66, 35.67], [6.67, 5.44, 35.62], [7.02, 2.01, 35.5], [8.65, 5.24, 35.53], [3.77, 5.26, 35.13], [8.46, 3.34, 34.93], [5.69, 3.16, 34.58], [3.42, 1.33, 34.15], [0.59, 1.09, 33.68], [8.52, 5.8, 33.49], [2.04, 2.45, 33.21], [3.67, 5.72, 33.21], [5.69, 5.56, 33.1], [3.53, 3.79, 32.75], [3.85, 0.31, 32.51], [5.52, 3.62, 32.57], [7.5, 3.56, 32.29], [5.33, 1.67, 32.09], [2.46, 1.4, 31.58], [3.61, 6.24, 31.3], [7.6, 5.99, 30.81], [5.41, 4.12, 30.62], [5.76, 0.74, 30.36], [7.41, 4.03, 30.37], [2.57, 3.86, 30.19], [7.21, 2.11, 29.84], [4.03, 5.22, 29.66], [2.38, 1.93, 29.66], [4.37, 1.84, 29.42], [5.47, 6.57, 29.15], [9.45, 6.26, 28.68], [7.31, 4.6, 28.45], [4.49, 4.3, 27.98], [2.27, 2.42, 27.74], [5.93, 5.73, 27.44], [4.28, 2.3, 27.5], [6.3, 2.09, 27.37], [4.12, 0.43, 26.7], [7.73, 3.38, 26.78], [6.09, 0.22, 26.59], [1.17, 0.1, 26.37], [9.09, 4.8, 26.26], [6.37, 4.47, 26.02], [4.16, 3.14, 25.76]], "relaxed_positions_A": [[7.76, 4.82, 6.96], [4.66, 5.22, 7.34], [6.68, 1.03, 7.25], [2.68, 1.46, 7.66], [6.41, 4.19, 8.08], [4.73, 0.65, 8.11], [2.92, 3.73, 8.17], [1.23, 0.35, 8.19], [4.98, 2.84, 8.11], [7.73, 3.22, 9.03], [6.37, 5.77, 9.13], [9.62, 5.78, 9.15], [1.15, 0.76, 10.16], [4.71, 0.95, 10.31], [3.2, 3.27, 10.35], [5.94, 3.73, 10.97], [9.62, 6.28, 11.05], [7.99, 2.81, 11.17], [6.19, 5.98, 11.32], [4.57, 2.56, 11.41], [8.24, 5.09, 11.49], [4.16, 5.5, 12.05], [6.22, 1.35, 12.19], [2.9, 1.42, 12.28], [4.44, 3.03, 13.32], [7.97, 3.1, 13.41], [6.45, 5.5, 13.53], [9.25, 5.91, 14.11], [2.78, 1.9, 14.19], [4.43, 5.04, 14.29], [6.21, 1.59, 14.41], [7.85, 4.73, 14.51], [1.38, 0.72, 14.58], [4.18, 1.13, 15.17], [2.67, 3.54, 15.28], [6.19, 3.6, 15.37], [7.74, 5.21, 16.42], [4.42, 5.28, 16.51], [6.45, 1.11, 16.62], [2.41, 1.52, 17.21], [6.08, 4.08, 17.29], [4.43, 0.65, 17.38], [2.66, 3.77, 17.5], [1.01, 0.34, 17.6], [4.68, 2.9, 17.68], [7.48, 3.31, 18.26], [5.97, 5.72, 18.38], [9.49, 5.78, 18.47], [0.89, 0.84, 19.5], [4.4, 0.86, 19.63], [2.91, 3.28, 19.69], [5.73, 3.72, 20.31], [9.38, 6.28, 20.38], [7.75, 2.82, 20.51], [6.0, 6.0, 20.57], [4.32, 2.55, 20.67], [8.02, 5.06, 20.8], [3.97, 5.54, 21.32], [5.98, 1.34, 21.49], [2.56, 1.42, 21.58], [4.09, 3.05, 22.5], [7.7, 2.96, 22.82], [6.25, 5.67, 22.75], [9.04, 5.99, 23.42], [2.58, 1.95, 23.49], [4.26, 5.11, 23.45], [6.08, 1.54, 23.8], [7.61, 4.77, 23.68], [1.26, 0.71, 24.25], [4.01, 1.3, 24.61], [2.67, 3.7, 24.46], [5.66, 3.64, 24.35], [3.71, 2.7, 36.17], [1.54, 0.74, 36.0], [5.08, 4.25, 36.12], [3.55, 0.72, 36.21], [5.47, 0.62, 35.64], [6.66, 5.4, 35.59], [7.01, 1.97, 35.48], [8.64, 5.2, 35.5], [3.76, 5.23, 35.1], [8.45, 3.3, 34.9], [5.68, 3.12, 34.55], [3.41, 1.29, 34.13], [0.58, 1.05, 33.65], [8.5, 5.76, 33.47], [2.03, 2.41, 33.18], [3.66, 5.68, 33.18], [5.67, 5.52, 33.07], [3.51, 3.75, 32.73], [3.84, 0.27, 32.48], [5.5, 3.59, 32.54], [7.48, 3.52, 32.26], [5.31, 1.63, 32.06], [2.45, 1.36, 31.55], [3.6, 6.2, 31.27], [7.57, 5.95, 30.78], [5.4, 4.07, 30.58], [5.75, 0.69, 30.32], [7.4, 3.99, 30.33], [2.56, 3.82, 30.16], [7.2, 2.07, 29.81], [4.01, 5.19, 29.62], [2.36, 1.9, 29.62], [4.35, 1.8, 29.39], [5.47, 6.52, 29.15], [9.45, 6.22, 28.64], [7.34, 4.62, 28.42], [4.5, 4.25, 27.96], [2.25, 2.36, 27.7], [5.94, 5.69, 27.44], [4.27, 2.26, 27.46], [6.32, 2.07, 27.32], [4.12, 0.41, 26.69], [7.74, 3.38, 26.73], [6.1, 0.23, 26.5], [1.2, 0.05, 26.39], [9.11, 4.79, 26.26], [6.34, 4.45, 25.98], [4.2, 3.13, 25.74]], "largest_force_eV_per_A": 0.016}, "run_times": ["structure search with the learned potential PET-MAD and D3 (120 atoms): 415 s on 16 vCPUs (AMD EPYC).", "r²SCAN+rVV10 potentials and edges of a bulk crystal in our DFT code (12 atoms): 5 s on 16 vCPUs (AMD EPYC).", "HSE06 band edges of a bulk crystal in our DFT code (12 atoms): 39 s on 16 vCPUs (AMD EPYC).", "r²SCAN+rVV10 relaxation of a slab in our DFT code, 6 runs (72 to 120 atoms): 370 to 4,659 s each on 16 vCPUs (AMD EPYC).", "r²SCAN+rVV10 single point of a slab in our DFT code, 4 runs (72 to 120 atoms): 184 to 2,775 s each on 16 vCPUs (AMD EPYC).", "r²SCAN+rVV10 relaxation of a slab in our DFT code, 3 runs (48 atoms): 75 to 143 s each on 16 vCPUs (AMD EPYC).", "r²SCAN+rVV10 single point of a slab in our DFT code, 3 runs (48 atoms): 46 to 117 s each on 16 vCPUs (AMD EPYC, Intel Xeon)."]}